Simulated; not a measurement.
{"formula": "CaRh2In9", "space_group": "P6/mmm", "property": "plasma frequency and Fermi velocity", "method": {"name": "r²SCAN", "program": "The DFT code and BoltzTraP2 26.3.1", "known_error": "In our tests on 28 metals, its plasma frequencies missed the measured ones by 13% in the median and were mostly too high, most of all in the magnets Fe and FeSn, at 1.7 and 2.6 times the measured."}, "notes": ["BoltzTraP2 interpolated the bands from 90 irreducible k-points. The sums over the Fermi surface are at 300 K, without spin–orbit coupling. The plasma frequency is Drude's, unscreened. All electrons are taken to have one mean free path λ, which isn't calculated. Correlations that make electrons heavier are left out."], "values": {"plasma_frequency_eV": 3.57, "rms_fermi_velocity_1e5_m_per_s": 5.98, "resistivity_times_mean_free_path_1e-16_ohm_m2": 26.0, "lowest_plasma_frequency_eV": 3.41, "highest_plasma_frequency_eV": 3.87, "resistivity_times_mean_free_path_along_best_axis_1e-16_ohm_m2": 23.2, "resistivity_times_mean_free_path_along_worst_axis_1e-16_ohm_m2": 27.6}, "structure": {"cell": {"a": 8.914, "c": 4.155}, "sites": [["Ca", "1a", 0, 0, 0], ["Rh", "2c", "1/3", "2/3", 0], ["In", "3f", 0.5, 0, 0], ["In", "6m", 0.203, 0.406, 0.5]], "relaxed_in": "r²SCAN", "starting_structure": "a guess, made by putting other elements into a structure that learned potentials had estimated from like compounds, and scaling its cell"}, "ground_state": {"method": "r²SCAN", "program": "dft", "energy_above_hull_meV_per_atom": 54, "magnetic_order": "none"}, "notes_on_the_results": {"notes": ["The plasma frequency is 3.41 eV in the ab plane and 3.87 along c, with a root mean square of 3.57. On their own k-mesh, these sums have 0.33 states per eV and atom at the Fermi level.", "The resistivity times λ is 27.6 × 10⁻¹⁶ Ω m² in the ab plane and 23.2 along c, with a harmonic mean of 26.0."]}, "run_times": {"this_property": ["r²SCAN single point with band energies (12 atoms, 250 k-points, bands at 36 k-points): 25 s on 4 vCPUs (AMD EPYC).", "r²SCAN single point with band energies, 2 runs (12 atoms, 250 k-points): 13 s (bands at 90 k-points) and 19 s (bands at 320 k-points) on 16 vCPUs (AMD EPYC).", "BoltzTraP2, band interpolation and Boltzmann transport, 2 runs (12 atoms): 6 s (7 bands, 36 irreducible k-points) and 6 s (6 bands, 90 irreducible k-points) on 4 vCPUs (AMD EPYC).", "Together these used 11 vCPU-minutes."]}}